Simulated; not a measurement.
{"series": "Reactions with N2H4 in the gas: protolysis, by its H–NH2NH, at a precursor's EtCp", "what_changes": "the precursor, which may be a fragment of one or the product of its earlier exchanges, and may never have been made", "about": "These values are gathered from the members' own records, and the series may have further members that aren't given here. A pair of members is compared in the methods that have both. The methods disagree on it if two put it in opposite orders, each by more than any stated margin, and it's otherwise too close to tell if one is within that margin. Signs are counted likewise. A percentage is null where the mean size is within the margin. Agreement between methods doesn't show that they're right.", "quantities": [{"quantity": "the reaction's enthalpy at 298 K, in kJ/mol", "methods_and_checks": ["Single points in def2-TZVPD in PySCF, on ωB97X-D3(BJ) structures (or in a few cases ωB97X-V's) that the learned potential OrbMol-v2 proposed, with harmonic thermal terms. Each is one reaction of free molecules in the gas, which was listed by rule, and the pair may react faster in another way. Against measurements on small molecules, ωB97M-V missed three of our five marks. Its reaction enthalpies are off by 7 kJ/mol on average (8%) in 27 cases with no transition metal, which passed, and by 20 (24%) in 14 with one, which missed. Its 16 rates of abstraction are off threefold on average, which passed. Its 12 other rates are off twentyfold, and their changes between like cases by 106%, which missed. The worst are its only two of transition metals: Ti(NMe2)4 with NH3 is ten million times too slow, for no known reason, and Fe(CO)4 with H2, which changes spin, 20,000 times too fast. Its 20 activation energies are off by 7 kJ/mol (42%), which missed. In that order CCSD(T), which lacks that Ti case, is off by 6%, 16%, elevenfold, eightfold and 21%. Four more cases have no calculated rate. Nearly all the rates are of silanes and germanes, and none is of Mo, W, Ru, Rh or Ir, nor of an exchange between centres, a silylation, an addition to an oxo or a transfer of O."], "members": [{"member": "Co(EtCp)2 + N2H4 → Co(NH2NH)(EtCp) + EtCpH (EtCp is ethylcyclopentadienyl, C7H9)", "ωB97M-V": 103.0, "PW6B95-D3(BJ)": 107.8, "PBE0-D3(BJ)": 100.5, "r²SCAN-D4": 101.3}, {"member": "Ir(EtCp)(CO)2 + N2H4 → Ir(NH2NH)(CO)2 + EtCpH (EtCp is ethylcyclopentadienyl, C7H9)", "ωB97M-V": 97.1, "PW6B95-D3(BJ)": 93.1, "PBE0-D3(BJ)": 90.8, "r²SCAN-D4": 73.5}, {"member": "Ir(EtCp)(chd) + N2H4 → Ir(NH2NH)(chd) + EtCpH (EtCp is ethylcyclopentadienyl, C7H9) (chd is 1,3-cyclohexadiene, C6H8)", "ωB97M-V": 163.4, "PW6B95-D3(BJ)": 159.7, "PBE0-D3(BJ)": 157.5, "r²SCAN-D4": 138.0}, {"member": "Ir(EtCp)(cod) + N2H4 → Ir(NH2NH)(cod) + EtCpH (EtCp is ethylcyclopentadienyl, C7H9) (cod is 1,5-cyclooctadiene, C8H12)", "ωB97M-V": 155.4, "PW6B95-D3(BJ)": 149.6, "PBE0-D3(BJ)": 148.2, "r²SCAN-D4": 128.5}, {"member": "MoH2(EtCp)2 + N2H4 → MoH2(NH2NH)(EtCp) + EtCpH (EtCp is ethylcyclopentadienyl, C7H9)", "ωB97M-V": 144.0, "PW6B95-D3(BJ)": 151.1, "PBE0-D3(BJ)": 148.2, "r²SCAN-D4": 130.5}, {"member": "Ni(EtCp)2 + N2H4 → Ni(NH2NH)(EtCp) + EtCpH (EtCp is ethylcyclopentadienyl, C7H9) (Ni(EtCp)2 as a triplet)", "note": "Its own record has doubts.", "ωB97M-V": 104.0, "PW6B95-D3(BJ)": 108.7, "PBE0-D3(BJ)": 106.1, "r²SCAN-D4": 83.1}, {"member": "Rh(EtCp)(CO)2 + N2H4 → Rh(NH2NH)(CO)2 + EtCpH (EtCp is ethylcyclopentadienyl, C7H9)", "ωB97M-V": 95.2, "PW6B95-D3(BJ)": 93.8, "PBE0-D3(BJ)": 90.5, "r²SCAN-D4": 79.5}, {"member": "Rh(EtCp)(chd) + N2H4 → Rh(NH2NH)(chd) + EtCpH (EtCp is ethylcyclopentadienyl, C7H9) (chd is 1,3-cyclohexadiene, C6H8)", "ωB97M-V": 150.4, "PW6B95-D3(BJ)": 149.1, "PBE0-D3(BJ)": 146.6, "r²SCAN-D4": 133.2}, {"member": "Rh(EtCp)(cod) + N2H4 → Rh(NH2NH)(cod) + EtCpH (EtCp is ethylcyclopentadienyl, C7H9) (cod is 1,5-cyclooctadiene, C8H12)", "ωB97M-V": 135.6, "PW6B95-D3(BJ)": 132.7, "PBE0-D3(BJ)": 130.4, "r²SCAN-D4": 117.3}, {"member": "Ru(EtCp)(dmpd) + N2H4 → Ru(NH2NH)(dmpd) + EtCpH (dmpd is 2,4-dimethylpentadienyl, C7H11) (EtCp is ethylcyclopentadienyl, C7H9)", "note": "Its own record has doubts.", "ωB97M-V": 196.0, "PW6B95-D3(BJ)": 192.3, "PBE0-D3(BJ)": 187.9, "r²SCAN-D4": 170.6}, {"member": "Ru(EtCp)2 + N2H4 → Ru(NH2NH)(EtCp) + EtCpH (EtCp is ethylcyclopentadienyl, C7H9)", "note": "Its own record has doubts.", "ωB97M-V": 236.5, "PW6B95-D3(BJ)": 236.0, "PBE0-D3(BJ)": 232.8, "r²SCAN-D4": 216.0}], "agreement": {"margin": 4.0, "all methods": {"on_each_member's_sign": {"agree": 11, "disagree": 0}, "on_each_pair's_order": {"agree": 49, "disagree": 2, "too_close_to_tell": 4}}, "PW6B95-D3(BJ) against ωB97M-V": {"on_each_member's_sign": {"agree": 11, "disagree": 0}, "on_each_pair's_order": {"agree": 50, "disagree": 0, "too_close_to_tell": 5}, "mean_difference": -0.609, "mean_absolute_difference_as_percent_of_the_mean_size": 2.5, "mean_absolute_difference_in_changes_between_members_as_percent_of_their_mean_size": 9.5}, "PBE0-D3(BJ) against ωB97M-V": {"on_each_member's_sign": {"agree": 11, "disagree": 0}, "on_each_pair's_order": {"agree": 50, "disagree": 0, "too_close_to_tell": 5}, "mean_difference": -3.74, "mean_absolute_difference_as_percent_of_the_mean_size": 3.4, "mean_absolute_difference_in_changes_between_members_as_percent_of_their_mean_size": 8.3}, "r²SCAN-D4 against ωB97M-V": {"on_each_member's_sign": {"agree": 11, "disagree": 0}, "on_each_pair's_order": {"agree": 49, "disagree": 1, "too_close_to_tell": 5}, "mean_difference": -19.0, "mean_absolute_difference_as_percent_of_the_mean_size": 13.2, "mean_absolute_difference_in_changes_between_members_as_percent_of_their_mean_size": 15.6}}}, {"quantity": "the enthalpy of the fastest path's highest saddle over the free reactants at 298 K, in kJ/mol", "methods_and_checks": ["Single points in def2-TZVPD in PySCF, on ωB97X-D3(BJ) structures (or in a few cases ωB97X-V's) that the learned potential OrbMol-v2 proposed, with harmonic thermal terms. Each is one reaction of free molecules in the gas, which was listed by rule, and the pair may react faster in another way. Against measurements on small molecules, ωB97M-V missed three of our five marks. Its reaction enthalpies are off by 7 kJ/mol on average (8%) in 27 cases with no transition metal, which passed, and by 20 (24%) in 14 with one, which missed. Its 16 rates of abstraction are off threefold on average, which passed. Its 12 other rates are off twentyfold, and their changes between like cases by 106%, which missed. The worst are its only two of transition metals: Ti(NMe2)4 with NH3 is ten million times too slow, for no known reason, and Fe(CO)4 with H2, which changes spin, 20,000 times too fast. Its 20 activation energies are off by 7 kJ/mol (42%), which missed. In that order CCSD(T), which lacks that Ti case, is off by 6%, 16%, elevenfold, eightfold and 21%. Four more cases have no calculated rate. Nearly all the rates are of silanes and germanes, and none is of Mo, W, Ru, Rh or Ir, nor of an exchange between centres, a silylation, an addition to an oxo or a transfer of O."], "members": [{"member": "Co(EtCp)2 + N2H4 → Co(NH2NH)(EtCp) + EtCpH (EtCp is ethylcyclopentadienyl, C7H9)", "ωB97M-V": 121.3, "PW6B95-D3(BJ)": 126.7, "PBE0-D3(BJ)": 106.8, "r²SCAN-D4": 92.2}, {"member": "Ir(EtCp)(CO)2 + N2H4 → Ir(NH2NH)(CO)2 + EtCpH (EtCp is ethylcyclopentadienyl, C7H9)", "ωB97M-V": 112.3, "PW6B95-D3(BJ)": 111.5, "PBE0-D3(BJ)": 94.7, "r²SCAN-D4": 73.3}, {"member": "Ir(EtCp)(chd) + N2H4 → Ir(NH2NH)(chd) + EtCpH (EtCp is ethylcyclopentadienyl, C7H9) (chd is 1,3-cyclohexadiene, C6H8)", "ωB97M-V": 162.8, "PW6B95-D3(BJ)": 159.9, "PBE0-D3(BJ)": 134.9, "r²SCAN-D4": 109.0}, {"member": "Ir(EtCp)(cod) + N2H4 → Ir(NH2NH)(cod) + EtCpH (EtCp is ethylcyclopentadienyl, C7H9) (cod is 1,5-cyclooctadiene, C8H12)", "ωB97M-V": 136.6, "PW6B95-D3(BJ)": 129.4, "PBE0-D3(BJ)": 112.5, "r²SCAN-D4": 82.4}, {"member": "MoH2(EtCp)2 + N2H4 → MoH2(NH2NH)(EtCp) + EtCpH (EtCp is ethylcyclopentadienyl, C7H9)", "ωB97M-V": 158.0, "PW6B95-D3(BJ)": 157.7, "PBE0-D3(BJ)": 146.1, "r²SCAN-D4": 127.0}, {"member": "Ni(EtCp)2 + N2H4 → Ni(NH2NH)(EtCp) + EtCpH (EtCp is ethylcyclopentadienyl, C7H9) (Ni(EtCp)2 as a triplet)", "note": "Its own record has doubts.", "ωB97M-V": 121.4, "PW6B95-D3(BJ)": 129.2, "PBE0-D3(BJ)": 109.9, "r²SCAN-D4": 104.1}, {"member": "Rh(EtCp)(CO)2 + N2H4 → Rh(NH2NH)(CO)2 + EtCpH (EtCp is ethylcyclopentadienyl, C7H9)", "ωB97M-V": 122.9, "PW6B95-D3(BJ)": 122.8, "PBE0-D3(BJ)": 105.3, "r²SCAN-D4": 88.0}, {"member": "Rh(EtCp)(chd) + N2H4 → Rh(NH2NH)(chd) + EtCpH (EtCp is ethylcyclopentadienyl, C7H9) (chd is 1,3-cyclohexadiene, C6H8)", "ωB97M-V": 161.3, "PW6B95-D3(BJ)": 162.4, "PBE0-D3(BJ)": 148.6, "r²SCAN-D4": 129.4}, {"member": "Rh(EtCp)(cod) + N2H4 → Rh(NH2NH)(cod) + EtCpH (EtCp is ethylcyclopentadienyl, C7H9) (cod is 1,5-cyclooctadiene, C8H12)", "ωB97M-V": 133.3, "PW6B95-D3(BJ)": 129.9, "PBE0-D3(BJ)": 114.4, "r²SCAN-D4": 90.3}, {"member": "Ru(EtCp)(dmpd) + N2H4 → Ru(NH2NH)(dmpd) + EtCpH (dmpd is 2,4-dimethylpentadienyl, C7H11) (EtCp is ethylcyclopentadienyl, C7H9)", "note": "Its own record has doubts.", "ωB97M-V": 159.0, "PW6B95-D3(BJ)": 157.0, "PBE0-D3(BJ)": 137.3, "r²SCAN-D4": 113.9}, {"member": "Ru(EtCp)2 + N2H4 → Ru(NH2NH)(EtCp) + EtCpH (EtCp is ethylcyclopentadienyl, C7H9)", "note": "Its own record has doubts.", "ωB97M-V": 199.9, "PW6B95-D3(BJ)": 201.3, "PBE0-D3(BJ)": 179.2, "r²SCAN-D4": 157.9}], "agreement": {"margin": 4.0, "all methods": {"on_each_member's_sign": {"agree": 11, "disagree": 0}, "on_each_pair's_order": {"agree": 39, "disagree": 5, "too_close_to_tell": 11}}, "PW6B95-D3(BJ) against ωB97M-V": {"on_each_member's_sign": {"agree": 11, "disagree": 0}, "on_each_pair's_order": {"agree": 41, "disagree": 0, "too_close_to_tell": 14}, "mean_difference": -0.0909, "mean_absolute_difference_as_percent_of_the_mean_size": 2.0, "mean_absolute_difference_in_changes_between_members_as_percent_of_their_mean_size": 15.8}, "PBE0-D3(BJ) against ωB97M-V": {"on_each_member's_sign": {"agree": 11, "disagree": 0}, "on_each_pair's_order": {"agree": 44, "disagree": 1, "too_close_to_tell": 10}, "mean_difference": -18.1, "mean_absolute_difference_as_percent_of_the_mean_size": 12.5, "mean_absolute_difference_in_changes_between_members_as_percent_of_their_mean_size": 20.9}, "r²SCAN-D4 against ωB97M-V": {"on_each_member's_sign": {"agree": 11, "disagree": 0}, "on_each_pair's_order": {"agree": 39, "disagree": 5, "too_close_to_tell": 11}, "mean_difference": -38.3, "mean_absolute_difference_as_percent_of_the_mean_size": 26.5, "mean_absolute_difference_in_changes_between_members_as_percent_of_their_mean_size": 43.2}}}]}